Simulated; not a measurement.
{"formula": "Ag3IrBr8", "space_group": "R-3m", "property": "plasma frequency and Fermi velocity", "method": {"name": "r²SCAN+rVV10", "program": "The DFT code and BoltzTraP2 26.3.1", "known_error": "In our tests on 28 metals, its plasma frequencies missed the measured ones by 13% in the median and were mostly too high, most of all in the magnets Fe and FeSn, at 1.7 and 2.6 times the measured."}, "notes": ["BoltzTraP2 interpolated the bands from 77 irreducible k-points. The sums over the Fermi surface are at 300 K, without spin–orbit coupling. The plasma frequency is Drude's, unscreened. All electrons are taken to have one mean free path λ, which isn't calculated. Correlations that make electrons heavier are left out."], "caution": "The crystal's structure or ground state is in some doubt; see the notes after the results.", "structure": {"cell": {"a": 7.986, "c": 17.425}, "sites": [["Ag", "9d", 0.5, 0, 0.5], ["Ir", "3b", 0, 0, 0.5], ["Br", "6c", 0, 0, 0.2424], ["Br", "18h", 0.1451, 0.8549, 0.5834]], "relaxed_in": "r²SCAN+rVV10", "starting_structure": "a guess, made by putting other elements into another crystal's structure, and relaxing or resizing it with learned potentials"}, "values": {"plasma_frequency_eV": 1.84, "rms_fermi_velocity_1e5_m_per_s": 2.04, "resistivity_times_mean_free_path_1e-16_ohm_m2": 30.5, "lowest_plasma_frequency_eV": 1.68, "highest_plasma_frequency_eV": 1.92, "resistivity_times_mean_free_path_along_best_axis_1e-16_ohm_m2": 28.0, "resistivity_times_mean_free_path_along_worst_axis_1e-16_ohm_m2": 37.2}, "ground_state": {"method": "r²SCAN+rVV10", "program": "dft", "energy_above_hull_meV_per_atom": 1, "magnetic_order": "none"}, "notes_on_the_results": {"notes": ["The plasma frequency is 1.92 eV in the ab plane and 1.68 along c, with a root mean square of 1.84. On their own k-mesh, these sums have 0.83 states per eV and atom at the Fermi level.", "The resistivity times λ is 28.0 × 10⁻¹⁶ Ω m² in the ab plane and 37.2 along c, with a harmonic mean of 30.5.", "The remaining notes are on the crystal's structure and ground state.", "In our runs, under 1% of the halogen-rich crystals that began from a measured structure were metals without moments. So the real crystal may distort, split its valences or take moments, and have a gap, though HSE06 seldom opened one in such a metal's own structure."]}, "run_times": {"this_property": ["r²SCAN+rVV10 single point with band energies, 3 runs (12 atoms, 175 k-points): from 8 s (bands at 44 k-points) to 42 s (bands at 320 k-points) on 16 vCPUs (Intel Xeon), summing to 62 s.", "BoltzTraP2, band interpolation and Boltzmann transport, 2 runs (12 atoms, 6 bands): 3 s (44 irreducible k-points) and 3 s (77 irreducible k-points) on 4 vCPUs (AMD EPYC).", "Together these used 17 vCPU-minutes."]}}